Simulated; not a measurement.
{"formula": "RbSrCoH6", "space_group": "F-43m", "property": "effective masses", "method": {"name": "r²SCAN without spin–orbit coupling or phonons, as the bare bands' conductivity masses, averaged over each edge's carriers at 300 K", "program": "The DFT code and BoltzTraP2 26.3.1"}, "notes": ["The distance to the next band is the least at one k-point, among the states within 0.1 eV of the edge.", "Spin–orbit coupling splits a degenerate valence top, and in our tests on nine cubic crystals made the holes' density-of-states mass 1.8 times lighter.", "Values are capped at 50 mₑ. A heavier mass is only rough, and the interpolation's noise can make it far too light.", "The remaining notes are on the crystal's structure and ground state.", "The gap in r²SCAN is typically 20 to 30% too narrow, by our tests."], "caution": "Some of these results are doubtful; see the notes after them.", "values": {"electron_mass_mₑ": 0.99, "electron_density_of_states_mass_mₑ": 2.1, "effective_density_of_conduction_states_at_300_K_per_cm3": 7.7e+19, "conduction_bottom_at": "X", "distance_to_the_next_conduction_band_eV": 1.98, "hole_mass_mₑ": "over 50", "hole_density_of_states_mass_mₑ": "over 50", "valence_top_at": "Γ", "distance_to_the_next_valence_band_eV": 0.0}, "structure": {"cell": {"a": 7.719}, "sites": [["Rb", "4a", 0, 0, 0], ["Sr", "4b", 0.5, 0.5, 0.5], ["Co", "4c", 0.25, 0.25, 0.25], ["H", "24g", 0.0492, 0.25, 0.25]], "relaxed_in": "r²SCAN", "starting_structure": "a guess, made by putting other elements into a structure that a learned potential had relaxed, and scaling its cell"}, "ground_state": {"method": "r²SCAN", "program": "dft", "energy_above_hull_meV_per_atom": 1, "magnetic_order": "none"}, "notes_on_the_results": {"notes": ["Holes, whose edge lies at Γ: 100 mₑ in all directions. Their density-of-states mass, with all bands and valleys, is 67 mₑ. Three bands meet at the edge, to within 5 meV.", "The gap of these bands, 2.35 eV, is well under HSE06's with spin–orbit coupling, 4.27, but HSE06 can overstate the gaps of such compounds, so either may be the nearer."], "on_the_method": {"known_error": "We have no test on bands as narrow as its holes', whose masses depend strongly on the functional, and whose real carriers often hop as small polarons."}}, "run_times": {"this_property": ["r²SCAN single point with band energies, 3 runs (9 atoms, 5×5×5 k-mesh): from 7 s (bands at 22 k-points) to 14 s (bands at 92 k-points) on 4 vCPUs (Intel Xeon), summing to 33 s.", "r²SCAN single point with band energies, 2 runs (9 atoms, 5×5×5 k-mesh, bands at 320 k-points): 7 to 10 s each on 16 vCPUs (Intel Xeon).", "BoltzTraP2, band interpolation and Boltzmann transport (9 atoms, 4 bands, 169 irreducible k-points): 7 s on 4 vCPUs (AMD EPYC).", "Together these used 7.2 vCPU-minutes."]}}